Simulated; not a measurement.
{"material": "Amm2 BaTiO₃(100) on I4/mmm OsAl₂(001)", "family": "junctions of semiconductors and insulators", "design": {"substrate": "OsAl2", "film": "BaTiO3 Amm2", "fit": 1}, "method": "One abrupt interface between two stoichiometric slabs in vacuum, at 0 K, with the film strained to the substrate. Indices are on the axes of each space group's standard setting. Each crystal was relaxed beforehand in r²SCAN+rVV10 in VASP. The learned potential PET-MAD ranked its faces and endings, and with D3 chose the arrangement, and but for magnetic metals and some other magnets set the film's thinning and inner displacements and each slab's far face, which DFT holds as they are. r²SCAN+rVV10 in our DFT code (PAW, 480 eV, dipole correction) relaxed up to 6 Å on each side of the interface, and the same atoms of each slab alone, for up to three pairs of endings. The values are those of the pair with the highest work of separation less the cost of its two cuts, which is the potential's less what the bare slabs gain in DFT. Band edges are those of the unstrained bulk crystals in HSE06, plus any spin–orbit shift from r²SCAN in VASP, lined up by the atoms' potentials in each slab's middle, and followed to the interface along any field there.", "check_against_measurements": {"summary": "The valence offsets were compared with published measurements on 103 pairs, whatever face was measured, and the conduction offsets on 40, many of them derived from measured gaps. They were 0.91 and 0.93 eV off (root mean square). Half of the valence offsets were within 0.38 eV, but 19 missed by over 1 eV, and the worst by 3.9 eV. Sorted afterwards, those with a face that is said to be made neutral by a partly filled plane, or with a warning of a field, did no better than predicting no change, and those with a gap of over 6 eV were about 1.2 eV off. The work and the dipole are unchecked. About a fifth of the library was added after this comparison: most of its magnets, ordered alloys and semimetals, every crystal of over 24 atoms, and those with Pr, Nd or a noble gas.", "properties": {"valence offset": {"bar": "missed, with a mean error in a change of 0.92 eV, against a bar of 0.35 and 1.76 for predicting no change", "least_change_taken_as_resolved": "0.95 eV"}, "conduction offset": {"bar": "missed, with a mean error in a change of 0.70 eV, against a bar of 0.35 and 1.42 for predicting no change", "least_change_taken_as_resolved": "0.95 eV"}}}, "known_limit": "Our DFT code often warns that a k-mesh, which is shifted off Γ, lacks the crystal's symmetry. For 107 bulk crystals with that warning, the HSE06 gaps were within 0.1 eV of VASP's. Its effect on the slabs is untested.", "warnings": ["Nothing tests how far the two crystals would react in time, or whether this interface could be grown. Other faces, endings or oxygen contents can give very different values."], "caution": "Some of these results are doubtful; see the notes after them.", "substrate": {"formula": "OsAl2", "space_group": "I4/mmm", "lattice_lengths_A": [3.149, 3.149, 8.285], "face": "(001)", "cells_in_the_ending": 1, "outer_planes_before_relaxing": "Al, Os at 1.3 Å, Al at 2.7 Å", "on_the_relaxed_bare_face": "each element's outermost atom lies at a depth of 0.0 Å for Al and 1.4 Å for Os", "hse06_gap_eV": 1.03, "r2scan_rvv10_gap_without_spin_orbit_coupling_eV": 0.5, "spin_orbit_coupling_included": true, "bare_ionisation_energy_eV": 3.95, "bare_electron_affinity_eV": 2.91}, "film": {"formula": "BaTiO3", "space_group": "Amm2", "lattice_lengths_A": [3.972, 5.668, 5.683], "face": "(100)", "cells_in_the_ending": 1, "outer_planes_before_relaxing": "TiO₂, BaO at 2.0 Å", "on_the_relaxed_bare_face": "each element's outermost atom lies at a depth of 0.0 Å for O, 0.1 Å for Ti and 1.9 Å for Ba", "note": "The lattice lengths are the unstrained crystal's, and the bare levels the strained film's.", "hse06_gap_eV": 3.52, "r2scan_rvv10_gap_without_spin_orbit_coupling_eV": 2.44, "spin_orbit_coupling_included": true, "bare_ionisation_energy_eV": 7.52, "bare_electron_affinity_eV": 4.0}, "fit": "5 cells of BaTiO₃(100) on 8 of OsAl₂(001), with [01-3] along [1-10], in 79.3 Å² and 269 atoms; the film is strained by −0.6% and −0.9% in the plane and +0.8% along its normal", "values": {"valence_offset_eV": -2.91, "conduction_offset_eV": -0.43, "work_of_separation_J_per_m2": 2.32, "shortest_distance_across_A": 1.82, "interface_dipole_eV": 0.66, "alignment": "staggered (type II), with the lower conduction edge in BaTiO₃ and the higher valence edge in OsAl₂"}, "standard_errors": {"valence_offset_eV": 0.2, "conduction_offset_eV": 0.2, "interface_dipole_eV": 0.2}, "definitions": {"valence_offset_eV": "The film's valence edge less the substrate's.", "conduction_offset_eV": "The film's conduction edge less the substrate's.", "work_of_separation_J_per_m2": "The energy to part the interface into two relaxed slabs, with the film still strained.", "shortest_distance_across_A": "The shortest distance between an atom of the substrate and one of the film.", "interface_dipole_eV": "How far joining raises the film's levels against the substrate's, from where a common vacuum level puts them.", "standard_errors": "Rough allowances for tied endings, a field in a slab, charge in r²SCAN's bands or a semimetal's gap on the k-mesh. They aren't statistical, and leave out the method's own error."}, "search": ["the learned potential PET-MAD, with D3's dispersion, relaxed 32 placings of 2 pairs of endings, and has a work of separation of 2.15 J/m² for this one", "OsAl₂ ends, before relaxing and in one cell of its face, in Al, Os at 1.3 Å, Al at 2.7 Å", "BaTiO₃ ends, before relaxing and in one cell of its face, in TiO₂, BaO at 2.0 Å"], "other_endings": ["in the same DFT with BaTiO₃ ending in BaO, TiO₂ at 2.0 Å, which ranks 1.32 J/m² behind: valence offset −2.81 eV, conduction offset −0.33 eV, dipole −2.86 eV and work of separation 0.99 J/m², with a bare ionisation energy of 3.90 eV for BaTiO₃ and O–Al nearest across (its joined cell's furthest atom, of O, moved 0.82 Å; less sure, for a field in a slab, states deep in a bare slab's gap and the start of a reaction or of mixing)"], "bonding": "shortest distance across 1.82 Å (O–Al, the film's atom first); contacts within 1.17 times their covalent radii and 0.7 Å of both atoms' shortest: O–Al 10.1 per nm² at 1.82–1.88 Å, Ti–Os 1.3 per nm² at 3.42 Å", "structure": {"cell_A": [[6.298, 6.298, 0.0], [-6.298, 6.298, 0.0], [0.0, 0.0, 57.6]], "symbols": "Al Os Al Al Os Al Al Os Al Al Os Al Al Os Al Al Os Al Al Os Al Al Os Al Al Os Al Al Os Al Al Os Al Al Os Al Al Os Al Al Os Al Al Os Al Al Os Al Al Os Al Al Os Al Al Os Al Al Os Al Al Os Al Al Os Al Al Os Al Al Os Al Al Os Al Al Os Al Al Os Al Al Os Al Al Os Al Al Os Al Al Os Al Al Os Al Al Os Al Al Os Al Al Os Al Al Os Al Al Os Al Al Os Al Al Os Al Al Os Al Al Os Al Al Os Al Al Os Al Al Os Al Al Os Al Al Os Al Al Os Al Al Os Al Ba O Ti O O Ba O Ti O O Ba O Ti O O Ba O Ti O O Ba O Ti O O Ba O Ti O O Ba O Ti O O Ba O Ti O O Ba O Ti O O Ba O Ti O O Ba O Ti O O Ba O Ti O O Ba O Ti O O Ba O Ti O O Ba O Ti O O Ba O Ti O O Ba O Ti O O Ba O Ti O O Ba O Ti O O Ba O Ti O O Ba O Ti O O Ba O Ti O O Ba O Ti O O Ba O Ti O O Ba O Ti O O", "substrate_atoms": 144, "positions_from_the_learned_potential_A": [[-3.14, 3.15, 7.12], [-1.57, 4.72, 8.44], [-3.15, 3.15, 9.76], [-1.57, 4.72, 11.24], [-3.15, 3.15, 12.54], [-1.57, 4.72, 13.88], [-3.15, 3.15, 15.35], [-1.57, 4.72, 16.68], [-3.15, 3.15, 18.02], [-1.57, 4.72, 19.49], [-3.15, 3.15, 20.83], [-1.57, 4.72, 22.16], [-3.15, 3.15, 23.63], [-1.57, 4.72, 24.97], [-3.14, 3.14, 26.29], [-1.53, 4.7, 27.78], [-3.13, 3.16, 29.11], [-1.59, 4.75, 30.43], [-3.14, 6.3, 7.12], [-1.57, 7.87, 8.44], [-3.15, 6.3, 9.76], [-1.57, 7.87, 11.24], [-3.15, 6.3, 12.54], [-1.57, 7.87, 13.88], [-3.15, 6.3, 15.35], [-1.57, 7.87, 16.68], [-3.15, 6.3, 18.02], [-1.57, 7.87, 19.49], [-3.15, 6.3, 20.83], [-1.57, 7.87, 22.16], [-3.15, 6.3, 23.63], [-1.57, 7.87, 24.97], [-3.13, 6.29, 26.29], [-1.53, 7.88, 27.75], [-3.1, 6.29, 28.99], [-1.55, 8.14, 30.38], [-6.29, 6.3, 7.12], [-4.72, 7.87, 8.44], [-6.29, 6.3, 9.76], [-4.72, 7.87, 11.24], [0.0, 0.0, 12.54], [1.57, 1.57, 13.88], [0.0, 0.0, 15.35], [1.57, 1.57, 16.68], [0.0, 0.0, 18.02], [1.57, 1.57, 19.49], [0.0, 0.0, 20.83], [1.57, 1.57, 22.16], [0.0, 0.0, 23.63], [1.57, 1.57, 24.97], [6.29, 6.29, 26.28], [-4.74, 7.83, 27.75], [-0.01, 12.57, 29.15], [-4.47, 7.76, 30.36], [0.01, 3.15, 7.12], [1.58, 4.72, 8.44], [0.0, 3.15, 9.76], [1.58, 4.72, 11.24], [0.0, 3.15, 12.54], [1.57, 4.72, 13.88], [0.0, 3.15, 15.35], [1.57, 4.72, 16.68], [0.0, 3.15, 18.02], [1.57, 4.72, 19.49], [0.0, 3.15, 20.83], [1.57, 4.72, 22.16], [0.0, 3.15, 23.63], [1.57, 4.72, 24.97], [-0.01, 3.13, 26.29], [1.53, 4.74, 27.78], [0.0, 3.09, 29.04], [1.47, 4.45, 30.43], [0.01, 6.3, 7.12], [1.58, 7.87, 8.44], [0.0, 6.3, 9.76], [1.58, 7.87, 11.24], [0.0, 6.3, 12.54], [1.57, 7.87, 13.88], [0.0, 6.3, 15.35], [1.57, 7.87, 16.68], [0.0, 6.3, 18.02], [1.57, 7.87, 19.49], [0.0, 6.3, 20.83], [1.57, 7.87, 22.16], [0.0, 6.3, 23.63], [1.57, 7.87, 24.97], [0.0, 6.3, 26.28], [1.55, 7.9, 27.8], [-0.01, 6.31, 29.13], [1.61, 7.91, 30.47], [0.01, 9.45, 7.12], [-4.72, 4.72, 8.44], [0.0, 9.45, 9.76], [-4.72, 4.72, 11.24], [0.0, 9.45, 12.54], [-4.72, 4.72, 13.88], [0.0, 9.45, 15.35], [-4.72, 4.72, 16.68], [0.0, 9.45, 18.02], [-4.72, 4.72, 19.49], [0.0, 9.45, 20.83], [-4.72, 4.72, 22.16], [0.0, 9.45, 23.63], [-4.72, 4.72, 24.97], [0.01, 9.47, 26.29], [-4.7, 4.74, 27.78], [0.01, 9.5, 29.03], [-4.67, 4.71, 30.44], [-3.14, 9.45, 7.12], [-1.57, 11.02, 8.44], [-3.15, 9.45, 9.76], [-1.57, 11.02, 11.24], [3.15, 3.15, 12.54], [4.72, 4.72, 13.88], [3.15, 3.15, 15.35], [4.72, 4.72, 16.68], [3.15, 3.15, 18.02], [4.72, 4.72, 19.49], [3.15, 3.15, 20.83], [4.72, 4.72, 22.16], [3.15, 3.15, 23.63], [4.72, 4.72, 24.97], [3.14, 3.16, 26.29], [4.72, 4.76, 27.78], [3.14, 3.15, 28.95], [4.41, 4.77, 30.45], [3.15, 6.3, 7.12], [-1.57, 1.57, 8.44], [3.15, 6.3, 9.76], [-1.57, 1.58, 11.24], [3.15, 6.3, 12.54], [-1.57, 1.57, 13.88], [3.15, 6.3, 15.35], [-1.57, 1.57, 16.68], [3.15, 6.3, 18.02], [-1.57, 1.57, 19.49], [3.15, 6.3, 20.83], [-1.57, 1.57, 22.16], [3.15, 6.3, 23.63], [-1.57, 1.57, 24.97], [3.13, 6.31, 26.29], [4.7, 7.83, 27.8], [3.08, 6.3, 29.07], [-1.54, 1.61, 30.47], [-0.45, 4.55, 50.44], [-3.0, 3.28, 50.48], [-2.95, 3.3, 48.58], [-2.37, 5.16, 48.57], [-1.12, 2.65, 48.57], [-0.44, 4.56, 46.52], [-3.01, 3.27, 46.53], [-2.88, 3.34, 44.55], [-2.39, 5.12, 44.55], [-1.16, 2.64, 44.55], [-0.43, 4.56, 42.55], [-3.01, 3.27, 42.55], [-2.88, 3.34, 40.54], [-2.39, 5.12, 40.54], [-1.16, 2.64, 40.54], [-0.43, 4.56, 38.54], [-3.01, 3.27, 38.54], [-3.0, 3.3, 36.67], [-2.37, 5.15, 36.54], [-1.12, 2.66, 36.55], [-0.46, 4.54, 34.71], [-3.02, 3.28, 34.36], [-3.05, 3.23, 32.5], [-1.99, 4.88, 32.25], [-1.41, 2.2, 32.25], [4.58, 7.07, 50.44], [2.04, 5.8, 50.48], [2.09, 5.82, 48.58], [2.67, 7.68, 48.57], [3.92, 5.17, 48.57], [4.6, 7.08, 46.52], [2.03, 5.79, 46.53], [2.16, 5.86, 44.55], [2.65, 7.64, 44.55], [3.88, 5.16, 44.55], [4.61, 7.08, 42.55], [2.03, 5.79, 42.55], [2.16, 5.86, 40.54], [2.65, 7.64, 40.54], [3.88, 5.16, 40.54], [4.61, 7.08, 38.54], [2.03, 5.79, 38.54], [2.09, 5.78, 36.62], [2.67, 7.7, 36.54], [3.96, 5.16, 36.54], [4.56, 7.1, 34.68], [2.25, 5.78, 34.48], [2.09, 5.89, 32.63], [2.22, 7.86, 32.26], [4.1, 5.05, 32.28], [-2.97, 9.59, 50.44], [0.78, 2.02, 50.48], [0.83, 2.04, 48.58], [1.41, 3.9, 48.57], [-3.64, 7.69, 48.57], [-2.96, 9.6, 46.52], [0.77, 2.01, 46.53], [0.9, 2.08, 44.55], [1.39, 3.86, 44.55], [-3.68, 7.68, 44.55], [-2.95, 9.6, 42.55], [0.77, 2.01, 42.55], [0.9, 2.08, 40.54], [1.39, 3.86, 40.54], [-3.68, 7.68, 40.54], [-2.95, 9.6, 38.54], [0.77, 2.01, 38.54], [0.83, 2.05, 36.62], [1.44, 3.92, 36.55], [-3.63, 7.71, 36.52], [-2.93, 9.53, 34.36], [0.76, 2.22, 34.49], [0.57, 2.18, 32.63], [1.37, 4.11, 32.29], [-4.14, 7.77, 32.16], [-4.23, 5.81, 50.44], [-0.48, 10.83, 50.48], [-0.43, 10.86, 48.58], [-6.15, 6.42, 48.57], [1.4, 10.21, 48.57], [-4.22, 5.82, 46.52], [-0.49, 10.83, 46.53], [-0.36, 10.9, 44.55], [-6.17, 6.38, 44.55], [1.36, 10.2, 44.55], [-4.21, 5.82, 42.55], [-0.49, 10.83, 42.55], [-0.36, 10.9, 40.54], [-6.17, 6.38, 40.54], [1.36, 10.2, 40.54], [-4.21, 5.82, 38.54], [-0.49, 10.83, 38.54], [-0.47, 10.85, 36.61], [-6.13, 6.43, 36.49], [1.43, 10.22, 36.53], [-4.25, 5.84, 34.6], [-0.45, 10.7, 34.44], [-0.3, 11.17, 32.62], [0.07, 0.24, 32.91], [1.58, 10.6, 32.27], [0.81, 8.33, 50.44], [-1.74, 7.05, 50.48], [-1.69, 7.08, 48.58], [-1.11, 8.94, 48.57], [0.14, 6.43, 48.57], [0.82, 8.34, 46.52], [-1.75, 7.05, 46.53], [-1.62, 7.12, 44.55], [-1.13, 8.9, 44.55], [0.1, 6.42, 44.55], [0.83, 8.34, 42.55], [-1.75, 7.05, 42.55], [-1.62, 7.12, 40.54], [-1.13, 8.9, 40.54], [0.1, 6.42, 40.54], [0.83, 8.34, 38.54], [-1.75, 7.05, 38.54], [-1.72, 7.09, 36.63], [-1.11, 8.93, 36.51], [0.15, 6.44, 36.49], [0.79, 8.34, 34.62], [-1.86, 6.98, 34.48], [-1.46, 6.73, 32.68], [-1.4, 8.47, 32.17], [0.25, 6.38, 32.93]], "relaxed_positions_A": [[-3.14, 3.15, 7.12], [-1.57, 4.72, 8.44], [-3.15, 3.15, 9.76], [-1.57, 4.72, 11.24], [-3.15, 3.15, 12.54], [-1.57, 4.72, 13.88], [-3.15, 3.15, 15.35], [-1.57, 4.72, 16.68], [-3.15, 3.15, 18.02], [-1.57, 4.72, 19.49], [-3.15, 3.15, 20.83], [-1.57, 4.72, 22.16], [-3.15, 3.15, 23.63], [-1.57, 4.72, 24.97], [-3.14, 3.15, 26.32], [-1.54, 4.71, 27.8], [-3.14, 3.16, 29.15], [-1.6, 4.75, 30.48], [-3.14, 6.3, 7.12], [-1.57, 7.87, 8.44], [-3.15, 6.3, 9.76], [-1.57, 7.87, 11.24], [-3.15, 6.3, 12.54], [-1.57, 7.87, 13.88], [-3.15, 6.3, 15.35], [-1.57, 7.87, 16.68], [-3.15, 6.3, 18.02], [-1.57, 7.87, 19.49], [-3.15, 6.3, 20.83], [-1.57, 7.87, 22.16], [-3.15, 6.3, 23.63], [-1.57, 7.87, 24.97], [-3.13, 6.29, 26.32], [-1.53, 7.86, 27.77], [-3.1, 6.29, 29.02], [-1.55, 8.13, 30.43], [-6.29, 6.3, 7.12], [-4.72, 7.87, 8.44], [-6.29, 6.3, 9.76], [-4.72, 7.87, 11.24], [0.0, 0.0, 12.54], [1.57, 1.57, 13.88], [0.0, 0.0, 15.35], [1.57, 1.57, 16.68], [0.0, 0.0, 18.02], [1.57, 1.57, 19.49], [0.0, 0.0, 20.83], [1.57, 1.57, 22.16], [0.0, 0.0, 23.63], [1.57, 1.57, 24.97], [6.29, 6.3, 26.3], [-4.75, 7.83, 27.76], [-0.0, 12.58, 29.17], [-4.48, 7.79, 30.41], [0.01, 3.15, 7.12], [1.58, 4.72, 8.44], [0.0, 3.15, 9.76], [1.58, 4.72, 11.24], [0.0, 3.15, 12.54], [1.57, 4.72, 13.88], [0.0, 3.15, 15.35], [1.57, 4.72, 16.68], [0.0, 3.15, 18.02], [1.57, 4.72, 19.49], [0.0, 3.15, 20.83], [1.57, 4.72, 22.16], [0.0, 3.15, 23.63], [1.57, 4.72, 24.97], [-0.01, 3.13, 26.32], [1.54, 4.74, 27.79], [0.01, 3.1, 29.06], [1.49, 4.44, 30.48], [0.01, 6.3, 7.12], [1.58, 7.87, 8.44], [0.0, 6.3, 9.76], [1.58, 7.87, 11.24], [0.0, 6.3, 12.54], [1.57, 7.87, 13.88], [0.0, 6.3, 15.35], [1.57, 7.87, 16.68], [0.0, 6.3, 18.02], [1.57, 7.87, 19.49], [0.0, 6.3, 20.83], [1.57, 7.87, 22.16], [0.0, 6.3, 23.63], [1.57, 7.87, 24.97], [0.01, 6.3, 26.3], [1.56, 7.89, 27.81], [0.0, 6.31, 29.17], [1.62, 7.9, 30.51], [0.01, 9.45, 7.12], [-4.72, 4.72, 8.44], [0.0, 9.45, 9.76], [-4.72, 4.72, 11.24], [0.0, 9.45, 12.54], [-4.72, 4.72, 13.88], [0.0, 9.45, 15.35], [-4.72, 4.72, 16.68], [0.0, 9.45, 18.02], [-4.72, 4.72, 19.49], [0.0, 9.45, 20.83], [-4.72, 4.72, 22.16], [0.0, 9.45, 23.63], [-4.72, 4.72, 24.97], [0.01, 9.46, 26.32], [-4.71, 4.74, 27.8], [0.01, 9.49, 29.05], [-4.69, 4.7, 30.48], [-3.14, 9.45, 7.12], [-1.57, 11.02, 8.44], [-3.15, 9.45, 9.76], [-1.57, 11.02, 11.24], [3.15, 3.15, 12.54], [4.72, 4.72, 13.88], [3.15, 3.15, 15.35], [4.72, 4.72, 16.68], [3.15, 3.15, 18.02], [4.72, 4.72, 19.49], [3.15, 3.15, 20.83], [4.72, 4.72, 22.16], [3.15, 3.15, 23.63], [4.72, 4.72, 24.97], [3.15, 3.15, 26.32], [4.73, 4.76, 27.79], [3.15, 3.15, 28.97], [4.43, 4.76, 30.49], [3.15, 6.3, 7.12], [-1.57, 1.57, 8.44], [3.15, 6.3, 9.76], [-1.57, 1.58, 11.24], [3.15, 6.3, 12.54], [-1.57, 1.57, 13.88], [3.15, 6.3, 15.35], [-1.57, 1.57, 16.68], [3.15, 6.3, 18.02], [-1.57, 1.57, 19.49], [3.15, 6.3, 20.83], [-1.57, 1.57, 22.16], [3.15, 6.3, 23.63], [-1.57, 1.57, 24.97], [3.14, 6.31, 26.32], [4.71, 7.84, 27.82], [3.1, 6.3, 29.09], [-1.55, 1.62, 30.51], [-0.47, 4.53, 50.53], [-3.02, 3.26, 50.57], [-2.97, 3.29, 48.67], [-2.38, 5.14, 48.66], [-1.13, 2.63, 48.66], [-0.46, 4.54, 46.62], [-3.02, 3.26, 46.62], [-2.9, 3.32, 44.64], [-2.4, 5.1, 44.64], [-1.18, 2.62, 44.64], [-0.45, 4.54, 42.64], [-3.03, 3.26, 42.64], [-2.9, 3.32, 40.64], [-2.4, 5.1, 40.64], [-1.18, 2.62, 40.64], [-0.45, 4.54, 38.64], [-3.03, 3.26, 38.63], [-3.01, 3.28, 36.75], [-2.39, 5.14, 36.62], [-1.14, 2.64, 36.62], [-0.48, 4.52, 34.8], [-3.03, 3.26, 34.41], [-3.07, 3.22, 32.57], [-1.99, 4.86, 32.29], [-1.43, 2.17, 32.28], [4.57, 7.05, 50.53], [2.02, 5.78, 50.57], [2.07, 5.81, 48.67], [2.65, 7.66, 48.66], [3.91, 5.15, 48.66], [4.58, 7.06, 46.62], [2.02, 5.77, 46.62], [2.14, 5.84, 44.64], [2.63, 7.62, 44.64], [3.86, 5.14, 44.64], [4.59, 7.06, 42.64], [2.01, 5.77, 42.64], [2.14, 5.84, 40.64], [2.63, 7.62, 40.64], [3.86, 5.14, 40.64], [4.59, 7.06, 38.64], [2.01, 5.77, 38.63], [2.07, 5.76, 36.69], [2.65, 7.69, 36.62], [3.95, 5.14, 36.62], [4.54, 7.08, 34.77], [2.24, 5.77, 34.54], [2.03, 5.88, 32.7], [2.19, 7.85, 32.29], [4.13, 5.03, 32.33], [-2.99, 9.57, 50.53], [0.76, 2.0, 50.57], [0.81, 2.03, 48.67], [1.4, 3.88, 48.66], [-3.65, 7.67, 48.66], [-2.97, 9.58, 46.62], [0.76, 2.0, 46.62], [0.88, 2.06, 44.64], [1.37, 3.84, 44.64], [-3.7, 7.66, 44.64], [-2.97, 9.58, 42.64], [0.75, 2.0, 42.64], [0.88, 2.06, 40.64], [1.37, 3.84, 40.64], [-3.7, 7.66, 40.64], [-2.97, 9.58, 38.64], [0.75, 2.0, 38.63], [0.81, 2.03, 36.7], [1.43, 3.92, 36.63], [-3.66, 7.69, 36.6], [-2.95, 9.52, 34.44], [0.74, 2.22, 34.54], [0.55, 2.11, 32.7], [1.37, 4.12, 32.32], [-4.15, 7.75, 32.2], [-4.25, 5.79, 50.53], [-0.5, 10.82, 50.57], [-0.45, 10.84, 48.67], [-6.16, 6.4, 48.66], [1.39, 10.19, 48.66], [-4.23, 5.8, 46.62], [-0.5, 10.81, 46.62], [-0.38, 10.88, 44.64], [-6.18, 6.36, 44.64], [1.34, 10.18, 44.64], [-4.22, 5.8, 42.64], [-0.51, 10.81, 42.64], [-0.38, 10.88, 40.64], [-6.18, 6.36, 40.64], [1.34, 10.18, 40.64], [-4.22, 5.8, 38.64], [-0.51, 10.81, 38.63], [-0.5, 10.82, 36.69], [-6.15, 6.41, 36.57], [1.42, 10.2, 36.61], [-4.27, 5.81, 34.71], [-0.46, 10.67, 34.51], [-0.31, 11.14, 32.71], [0.07, 0.21, 33.0], [1.56, 10.59, 32.3], [0.79, 8.31, 50.53], [-1.76, 7.04, 50.57], [-1.71, 7.07, 48.67], [-1.12, 8.92, 48.66], [0.13, 6.41, 48.66], [0.8, 8.32, 46.62], [-1.76, 7.03, 46.62], [-1.64, 7.1, 44.64], [-1.14, 8.88, 44.64], [0.08, 6.4, 44.64], [0.81, 8.32, 42.64], [-1.77, 7.03, 42.64], [-1.64, 7.1, 40.64], [-1.14, 8.88, 40.64], [0.08, 6.4, 40.64], [0.81, 8.32, 38.64], [-1.77, 7.03, 38.63], [-1.74, 7.07, 36.7], [-1.13, 8.91, 36.59], [0.14, 6.42, 36.57], [0.78, 8.31, 34.71], [-1.9, 6.97, 34.54], [-1.5, 6.72, 32.75], [-1.38, 8.45, 32.22], [0.21, 6.36, 33.02]], "largest_force_eV_per_A": 0.222}, "notes_on_the_results": {"warnings": ["The slab of OsAl₂ carries a field, by which its levels are put 0.27 eV higher at the interface than in its middle. The values are less sure for that.", "Alone, the slab of OsAl₂ has states deep in its gap, as a face that isn't fully reconstructed does. Its bare levels, the dipole and the work may therefore be far from a real surface's, and so may the line-up where the crystals hardly bond.", "The slab of BaTiO₃ carries a field, by which its levels are put 0.34 eV lower at the interface than in its middle. The values are less sure for that.", "Alone, the slab of BaTiO₃ has states deep in its gap, as a face that isn't fully reconstructed does. Its bare levels, the dipole and the work may therefore be far from a real surface's, and so may the line-up where the crystals hardly bond.", "In r²SCAN's narrower gaps the two crystals' bands overlap, so charge that passes between them may make the offsets too small.", "The crystals have begun to react or mix, and the values include that. These atoms have lost at least half of their shortest bonds to their own crystal, and are bonded to the other: 1 O of BaTiO₃ (from Ti to Al)."]}, "run_times": ["structure search with the learned potential PET-MAD and D3 (269 atoms): 711 s on 16 vCPUs (AMD EPYC).", "r²SCAN+rVV10 potentials and edges of a bulk crystal in our DFT code, 2 runs (3 to 5 atoms): 3 to 17 s each on 16 vCPUs (AMD EPYC, Intel Xeon).", "HSE06 band edges of a bulk crystal in our DFT code, 2 runs (3 to 5 atoms): 5 to 19 s each on 16 vCPUs (AMD EPYC, Intel Xeon).", "r²SCAN+rVV10 relaxation of a slab in our DFT code (269 atoms): 3,468 s on 16 vCPUs (AMD EPYC).", "r²SCAN+rVV10 single point of a slab in our DFT code, 2 runs (269 atoms): 417 to 623 s each on 60 vCPUs (AMD EPYC, Intel Xeon).", "r²SCAN+rVV10 relaxation of a slab in our DFT code, 4 runs (125 to 269 atoms): 87 to 1,515 s each on 16 vCPUs (AMD EPYC).", "r²SCAN+rVV10 single point of a slab in our DFT code, 3 runs (125 to 144 atoms): 149 to 265 s each on 16 vCPUs (AMD EPYC, Intel Xeon)."]}